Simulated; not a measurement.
{"formula": "FrGdZnS3", "space_group": "Cmcm", "property": "altermagnetism and spin splitting", "method": {"name": "r²SCAN+rVV10", "program": "dft", "known_error": "Its classing of a given order agreed with a second analysis for all 137 antiferromagnets in our tests, so it is as sure as the calculated order and structure."}, "notes": ["The values leave out spin–orbit coupling.", "The remaining notes are on the crystal's structure and ground state.", "Nearly all the compounds of Fr from which the hull is built are copies of like elements' compounds, so a missing competing phase is likelier than usual.", "The gap in r²SCAN+rVV10 is typically 20 to 30% too narrow, by our tests.", "r²SCAN+rVV10 can choose the wrong magnetic order, or give one to a crystal that really has none."], "values": {"is_altermagnet": false, "largest_spin_moment_within_a_sphere_μB": 6.96, "best_other_order_less_best_altermagnet_meV_per_magnetic_atom": -1.5}, "structure": {"cell": {"a": 4.033, "b": 15.574, "c": 10.632}, "sites": [["Fr", "4c", 0, 0.2618, 0.25], ["Gd", "4a", 0, 0, 0], ["Zn", "4c", 0, 0.5411, 0.25], ["S", "4c", 0, 0.9519, 0.25], ["S", "8f", 0, 0.3857, 0.562]], "relaxed_in": "r²SCAN+rVV10", "starting_structure": "a guess, made by putting other elements into another crystal's structure, with its cell estimated from like compounds, by learned potentials and a fit to DFT's volumes"}, "ground_state": {"method": "r²SCAN+rVV10", "program": "dft", "energy_above_hull_meV_per_atom": 0, "magnetic_order": "antiferromagnetic"}, "notes_on_the_results": {"notes": ["In the calculated order, spins are opposed in all of the Gd–Gd pairs at 4.03 Å and in all at 5.32 Å. The real crystal's pattern can be another.", "It isn't an altermagnet, since a translation takes one spin's atoms to the other's, which makes the two spins' bands the same at every k-point. Of the orders that were searched, the best altermagnet lies 1.5 meV per Gd higher. That compares the best order of each sort on the structure and k-points of the search's rougher runs, and so leaves out what each gains by relaxing."]}}